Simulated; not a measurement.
{"formula": "Li2UAt6", "space_group": "P-31m", "property": "orbital make-up of the electronic states", "method": {"name": "r²SCAN+rVV10, with Löwdin's projections of the states", "program": "our DFT code", "known_error": "In our tests on 61 crystals, our DFT code and VASP agreed within 0.05 eV on a centre and 1 point on a share nine times in ten, but another choice of orbitals often changes a share by 10 to 60% of itself, and typically moves a centre by 0.1 eV, or by 0.3 for an early metal's d and 0.7 for a metal's p."}, "notes": ["Our DFT code projects the states on free atoms' orbitals, made orthogonal by Löwdin's method, and our own script averages over energy, so counts and shares are approximate.", "A shell's centre is the mean energy of the middle 80% of its filled states, over all its element's atoms, and its marks are the means around their 10% and 90% points. Its count includes its share of the bonds, so a formally empty shell has one too.", "Energies are from the valence-band top, and states are counted down to −12 eV, or −17 for U 6d and At 6p. A shell may have gaps between its marks, so its centre is a mean and needn't be a level. Weight in a distant band can pull a mark far out, and the centre too.", "In reality the 5f states of U are much changed by spin–orbit coupling and by correlation, which are left out, so their figures are only a rough guide.", "The shares of the highest filled and the lowest empty state are means over any states that are degenerate with them. Those within 0.3 eV can differ, since a flatter band nearby can outweigh that state.", "The rest of the states lies in shells that aren't named, such as most elements' outer s, or in no orbital, as between the atoms. Most metals' empty p shells aren't projected on, so their neighbours' counts and shares take in part of that weight.", "The d shell of U is wide enough to take in part of the neighbours' states, so its weight in the filled states can be too high.", "These states are calculated without spin–orbit coupling, which would split At 6p, and could mix or swap the make-up of the band edges.", "The remaining notes are on the crystal's structure and ground state.", "Nearly all the compounds of At from which the hull is built are copies of like elements' compounds, so a missing competing phase is likelier than usual.", "Spin–orbit coupling, left out unless a result names it, is strong in At. In our r²SCAN tests it raised four astatides' formation energies by 0.2 eV per At atom, lowered KAtF₄'s by as much, and narrowed the astatides' gaps by up to 0.9 eV.", "A partly filled 5f shell has several states in r²SCAN, and a calculation can end in one that is up to 0.1 eV per atom above the lowest, with another gap and another ranking of the magnetic orders.", "The ground state's moments on uranium are the spins alone, without the orbital moments that spin–orbit coupling brings. The real moments on uranium, and their order, may be quite different, or they may vanish.", "The ground state's band edges weren't searched for again with spin–orbit coupling, so its gap with that may be too wide. The ground state's two gaps alone don't show whether spin–orbit coupling has inverted the bands.", "With moments on an open 5f shell, the gap in r²SCAN+rVV10 was typically one to two thirds of HSE06's in our tests, both without spin–orbit coupling, which may narrow them.", "With spin–orbit coupling a gap in r²SCAN+rVV10 is usually too narrow, unless the bands are inverted, so it needn't be nearer the real one than the gap without.", "r²SCAN+rVV10 can choose the wrong magnetic order, or give one to a crystal that really has none."], "structure": {"cell": {"a": 7.511, "c": 7.163}, "sites": [["Li", "2c", "1/3", "2/3", 0], ["U", "1a", 0, 0, 0], ["At", "6k", 0.335, 0, 0.255]], "relaxed_in": "r²SCAN+rVV10", "starting_structure": "a guess, made by putting other elements into another crystal's structure, with its cell estimated from like compounds, by learned potentials and a fit to DFT's volumes"}, "values": {"filled_shells": {"U 6d": {"electrons_per_atom": 2.3, "centre_eV": -3.03, "lower_mark_eV": -11.8, "upper_mark_eV": -1.3}, "U 5f": {"electrons_per_atom": 2.9, "centre_eV": -0.55, "lower_mark_eV": -1.6, "upper_mark_eV": -0.1}, "At 6p": {"electrons_per_atom": 5.3, "centre_eV": -1.78, "lower_mark_eV": -3.0, "upper_mark_eV": -0.7}}, "shares_within_0.3_eV_of_the_valence_band_top_percent": {"U 5f": 76, "At 6p": 23, "the rest": 1}, "shares_within_0.3_eV_of_the_conduction_band_bottom_percent": {"U 5f": 79, "At 6p": 19, "the rest": 1}, "shares_of_the_highest_filled_state_percent": {"U 5f": 61, "At 6p": 38, "the rest": 1}, "shares_of_the_lowest_empty_state_percent": {"U 5f": 84, "At 6p": 14, "the rest": 2}}, "ground_state": {"method": "r²SCAN+rVV10", "program": "our DFT code", "energy_above_hull_meV_per_atom": 0, "magnetic_order": "antiferromagnetic"}, "notes_on_the_results": {"notes": ["The remaining notes are on the crystal's structure and ground state.", "The spins lie 7.2 Å or more apart and hardly couple, so they would be paramagnetic at all but the lowest temperatures."]}, "run_times": {"this_property": ["Our DFT code, r²SCAN+rVV10 single point with density of states (18 atoms, 45 k-points, 324-point k-mesh for the density of states, spin-polarised): 5.2 min on 16 vCPUs (Intel Xeon)."]}}